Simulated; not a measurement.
{"property": "segregation of a dopant, solute or vacancy to a planar fault", "host": "InAs", "host_structure": "zinc-blende", "fault": "coherent twin boundary on (1 1 1)", "guest": "Si on a site of In, at a charge of +1", "series": ["Guests on sites of In at the coherent twin boundary on (1 1 1) in zinc-blende InAs"], "definition": "A segregation energy is that of the cell with the guest at a site, less that with it at the reference, 8.4 Å from the fault's middle. A negative one means that the fault binds the guest. The twin is a rotated one, which keeps the crystal's polarity. The cell has a uniform background of opposite charge, and no free carriers. The record is for this charge alone, which needn't be the stable one. The fault is polar: in r²SCAN an electron's potential energy steps by +0.012 eV across it, as the height rises towards the cation face. So a positive guest lies 0.012 eV higher anywhere below the fault, until free carriers screen the step. Its energies are shifted to count from the crystal on the other side, with the repeated cell's own field taken out. Every method takes r²SCAN's step, so they agree more than they otherwise would.", "method": "r²SCAN, with plane waves and PAW, in a fixed periodic cell of 240 sites, in which the faults lie 18 Å apart and the guest 15.0 Å from its images. The learned potential PET-MAD, which knows no charge, relaxed 20 starts, with the guest or its neighbours pushed off each site. r²SCAN relaxed every atom, from each ideal site, shaken and without symmetry. The plane waves faded out smoothly about a cutoff of 390 eV, with Gaussian smearing of 0.01 eV, and energies are taken to zero width. The k-mesh was 2×2×1, shifted off Γ. The DFT code's search for lower electronic states ran on each final structure, and included magnetic ones. HSE06 and PBEsol repeated the main sites as single points on r²SCAN's structures, at 300 and 300 eV. The structures were scaled by 0.996 for PBEsol, which brings the pure host to that functional's own volume. There is no spin–orbit coupling, and no vibration or temperature. Neighbours are listed out to 3.23 Å, or to 1.22 times the nearest one's distance if that is more.", "known_errors": "No segregation energy has been checked against a measurement. Wider or longer cells moved ten guests' energies by 0.003 eV (3%) on average, and at most by 0.019. A search with about three times the starts, and harder shakes, changed one of 32 cases drawn at random by over 0.01 eV: an interstitial H, by 0.08. None of those guests had a lone pair.", "segregation_energy_on_the_site_nearest_the_fault's_middle_eV": {"r2SCAN": 0.03, "HSE06": 0.029, "PBEsol": 0.024}, "agreement": "The methods agree on the sign. They span 0.006, or 22% of their mean size.", "lowest_site_near_the_fault": {"height_ang": 2.21, "segregation_energy_eV": {"r2SCAN": -0.012, "HSE06": -0.012, "PBEsol": -0.016}}, "sites": [{"height_ang": -1.33, "segregation_energy_eV": {"r2SCAN": 0.03, "HSE06": 0.029, "PBEsol": 0.024}, "r2SCAN": {"without_the_guest": {"stacking": "hexagonal", "neighbours_ang": "3 As at 2.647, 1 As at 2.654", "bader_charge_e": 0.85}, "neighbours_ang": "3 As at 2.420, 1 As at 2.430", "move_off_the_site_ang": 0.01, "bader_charge_e": 1.06, "gap_on_a_mesh_that_misses_the_band_edges_eV": 1.07}}, {"height_ang": 2.21, "segregation_energy_eV": {"r2SCAN": -0.012, "HSE06": -0.012, "PBEsol": -0.016}, "r2SCAN": {"without_the_guest": {"stacking": "cubic", "neighbours_ang": "4 As at 2.645", "bader_charge_e": 0.85}, "neighbours_ang": "2 As at 2.416, 2 As at 2.419", "move_off_the_site_ang": 0.0, "bader_charge_e": 1.09, "gap_on_a_mesh_that_misses_the_band_edges_eV": 1.07}}, {"height_ang": -4.86, "segregation_energy_eV": {"r2SCAN": 0.015}, "r2SCAN": {"without_the_guest": {"stacking": "cubic", "neighbours_ang": "4 As at 2.645", "bader_charge_e": 0.85}, "neighbours_ang": "1 As at 2.415, 3 As at 2.422", "move_off_the_site_ang": 0.01, "bader_charge_e": 1.08, "gap_on_a_mesh_that_misses_the_band_edges_eV": 1.06}}, {"height_ang": 5.73, "segregation_energy_eV": {"r2SCAN": -0.001}, "r2SCAN": {"without_the_guest": {"stacking": "cubic", "neighbours_ang": "4 As at 2.645", "bader_charge_e": 0.84}, "neighbours_ang": "1 As at 2.416, 3 As at 2.421", "move_off_the_site_ang": 0.0, "bader_charge_e": 1.07, "gap_on_a_mesh_that_misses_the_band_edges_eV": 1.07}}, {"height_ang": -8.38, "role": "the reference", "stands_at_eV": 0.012, "r2SCAN": {"without_the_guest": {"stacking": "cubic", "neighbours_ang": "4 As at 2.645", "bader_charge_e": 0.84}, "neighbours_ang": "1 As at 2.416, 3 As at 2.421", "move_off_the_site_ang": 0.01, "bader_charge_e": 1.07, "gap_on_a_mesh_that_misses_the_band_edges_eV": 1.07}}], "clean_fault_r2SCAN": {"energy_mJ_per_m2": 13.7, "expansion_along_the_normal_ang": 0.008, "volume_for_each_site_ang3": 28.51}, "perfect_crystal_r2SCAN": {"space_group": "F-43m (216)", "unstrained_cell_to_which_the_indices_refer": {"a_ang": 6.109, "b_ang": 6.109, "c_ang": 6.109, "alpha": 90.0, "beta": 90.0, "gamma": 90.0}, "bulk_modulus_at_fixed_shape_and_sites_GPa": 57, "unstrained_gap_eV": 0.09}, "structures_r2SCAN": {"about": "The atoms are those nearest the guest, in Å from it, with z along the fault's normal.", "cell_ang": [[12.959, -7.482, 0.0], [0.0, 14.964, 0.0], [0.0, 0.0, 35.287]], "at_a_height_of_-1.33_ang": ["Si 0.000 0.000 0.000", "As 1.976 1.141 -0.806", "As -0.001 -2.282 -0.806", "As -1.977 1.141 -0.806", "As -0.001 -0.001 2.430", "In 2.109 1.218 -3.508", "In -0.001 -2.436 -3.508", "In -2.110 1.218 -3.508", "In 2.102 3.722 0.029", "In 4.275 -0.041 0.029", "In -2.173 -3.682 0.029", "In -4.275 -0.041 0.029", "In 2.172 -3.682 0.029", "In -2.103 3.723 0.029", "In 2.158 1.245 3.481", "In -2.159 1.246 3.481", "In -0.001 -2.493 3.481"], "at_the_reference": ["Si 0.000 0.000 0.000", "As 0.000 -0.001 2.416", "As 1.976 1.141 -0.808", "As 0.000 -2.283 -0.808", "As -1.977 1.141 -0.808", "In -2.161 -1.248 3.466", "In 2.161 -1.248 3.465", "In 0.000 2.494 3.465", "In 0.000 -2.434 -3.511", "In -2.108 1.217 -3.511", "In 2.108 1.217 -3.511", "In 2.108 3.720 0.018", "In 4.276 -0.034 0.018", "In -2.168 -3.686 0.018", "In -4.276 -0.034 0.018", "In 2.167 -3.687 0.018", "In -2.109 3.721 0.018"]}, "run_times": ["r²SCAN relaxation of the perfect crystal, in the DFT code (2 atoms): 10 s on 8 vCPUs (AMD EPYC).", "r²SCAN relaxation of a fault, with single points of it and of the perfect crystal, in the DFT code, 2 runs (20 to 40 atoms): 141 to 866 s each on 16 vCPUs (AMD EPYC, Intel Xeon).", "a search of a guest's sites and forms on the learned potential PET-MAD (240 atoms): 131 s on 16 vCPUs (AMD EPYC).", "r²SCAN runs of the wide cell without a guest, in the DFT code, 2 runs (240 atoms): 117 to 528 s each on 16 vCPUs (AMD EPYC, AMD EPYC 9755).", "r²SCAN relaxation and single point of a guest at one site, in the DFT code, 5 runs (240 atoms): 1,271 to 2,856 s each on 16 vCPUs (AMD EPYC, Intel Xeon).", "HSE06 single points on r²SCAN's structures, in the DFT code (240 atoms): 120 s on one H100.", "PBEsol search for the perfect crystal's volume, in the DFT code (2 atoms): 4 s on 8 vCPUs (AMD EPYC).", "PBEsol single points on r²SCAN's structures, in the DFT code, 3 runs (240 atoms): 622 to 1,077 s each on 16 vCPUs (AMD EPYC 9755, Intel Xeon 6975P-C)."]}